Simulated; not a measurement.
{"reaction": "RhCl(PF3)2 + SiH2 → Rh(SiH2Cl)(PF3)2", "what": "Insertion in the gas: SiH2 inserts into the Rh–Cl bond.", "about": "One reaction of two uncharged molecules in the gas. The first is a precursor for atomic layer or chemical vapour deposition, a fragment of one or the product of its earlier exchanges, and the other a co-reactant, etchant, by-product or radical that it may meet. Such reactions run where doses overlap, and are only analogues of those on a surface. The reaction was listed by rule, so the same pair may react faster in another way, and its molecules may never have been made. Each is taken as a monomer, though some, such as BH3 and many of Al's, dimerise. Formulas show which atoms are joined, and no multiple bonds.", "method": {"program": "PySCF 2.15.1, in Gaussian basis sets with density fitting. Elements beyond Kr have scalar-relativistic core potentials, and lighter ones no relativity.", "search": "The learned potential OrbMol-v2 searched each molecule's shapes, conformers and spins. It sought the path from random guesses with the bonds half made, and by drawing the free molecules together, and followed each saddle down on both sides. Isomers of one complex are taken to interconvert freely.", "structures": "The lowest few forms of each molecule and the lowest path's saddles were relaxed in ωB97X-D3(BJ), in def2-TZVP with def2-SVP on C and H. So were that path's intermediates, and the reactants' complex and the deepest one where the potential binds them by over 34 kJ/mol, in one whole spin. That functional also gave the harmonic vibrations (by finite differences), the dipoles, the Mayer bond orders and the Hirshfeld charges, whose free atoms are spherical, spin-restricted Hartree–Fock ones.", "energies": "Single points on those structures in def2-TZVPD, with no counterpoise correction. ωB97M-V is the main method, and each molecule has the spin that is lowest in it. Open shells are unrestricted, and so is a singlet saddle, pair's complex or molecule with a partly filled d shell, where ωB97X-D3(BJ) finds that lower. Those states were tested for stability only in that functional, from which the others start. The d⁰ molecules of Cr, Ru and Os were tested too, unless a doubt says otherwise, but are taken as open shells only where all four functionals prefer that by 8 kJ/mol or more, since exact exchange favours it. Other singlet molecules are restricted and untested. r²SCAN has no exact exchange, and usually puts barriers too low. Spin–orbit coupling is left out, but for the levels of free O, OH and halogen atoms, which are from separate first-order PBE0 runs in our DFT code.", "CCSD(T)": "On restricted Hartree–Fock orbitals with a frozen core, in def2-TZVPP, plus MP2's change on going to def2-QZVPP. It isn't extrapolated to a complete basis. Transition metals' outer s and p shells, and the d shells of Ga to Br and In to I, are correlated in these valence bases with no counterpoise correction, which overbinds their saddles and complexes (by up to 26 kJ/mol, or 39%, in a few tests in MP2).", "thermal_terms": "Ideal gases at 1 bar, of rigid rotors with unscaled harmonic vibrations, each in one conformer. The entropy of modes under about 100 cm⁻¹ is damped by Grimme's formula. All the methods share these terms."}, "known_errors": ["Against measurements on small molecules, ωB97M-V missed three of our five marks. Its reaction enthalpies are off by 7 kJ/mol on average (8%) in 27 cases with no transition metal, which passed, and by 20 (24%) in 14 with one, which missed. Its 16 rates of abstraction are off threefold on average, which passed. Its 12 other rates are off twentyfold, and their changes between like cases by 106%, which missed. The worst are its only two of transition metals: Ti(NMe2)4 with NH3 is ten million times too slow, for no known reason, and Fe(CO)4 with H2, which changes spin, 20,000 times too fast. Its 20 activation energies are off by 7 kJ/mol (42%), which missed. In that order CCSD(T), which lacks that Ti case, is off by 6%, 16%, elevenfold, eightfold and 21%. Four more cases have no calculated rate. Nearly all the rates are of silanes and germanes, and none is of Mo, W, Ru, Rh or Ir, nor of an exchange between centres, a silylation, an addition to an oxo or a transfer of O.", "In 47 random cases with a rate, most of them small, a separate search from other random starts gave one over ten times higher in 1 (2%), by 300,000 times, and over ten times lower in 2.", "DFT refines only the potential's lowest saddle for a stage, unless that fails. "], "molecules": {"RhCl(PF3)2": {"spin": "singlet", "reacting_bonds": ["Rh–Cl 2.26 Å, order 0.86"], "charges_e": ["Rh +0.13"], "dipole_D": 2.99, "symmetry_number": 1}, "SiH2": {"spin": "singlet", "dipole_D": 0.27, "symmetry_number": 2}, "Rh(SiH2Cl)(PF3)2": {"spin": "singlet", "reacting_bonds": ["Rh–Si 2.24 Å, order 1.06", "Si–Cl 2.07 Å, order 1.08"], "charges_e": ["Rh +0.05", "Si +0.19"], "dipole_D": 1.39, "symmetry_number": 1}}, "the_parted_bond_in_the_product": "Rh–Cl 3.23 Å, order 0.10", "reaction_enthalpy_at_298_K_kJ_mol": {"ωB97M-V": -283.6, "PW6B95-D3(BJ)": -295.6, "PBE0-D3(BJ)": -302.7, "r²SCAN-D4": -303.6, "CCSD(T)": -274.7, "range": "28.9 kJ/mol, 10% of their mean size", "signs": "agree"}, "of_which_zero_point_kJ_mol": 15.8, "reaction_entropy_at_298_K_J_mol_K": -157.7, "ωB97M-V_reaction_free_energy_at_1_bar_kJ_mol": {"100 °C": -224.3, "200 °C": -207.9, "300 °C": -191.5, "400 °C": -175.3}, "doubts": ["A single product has to lose its energy in collisions, so at a reactor's low pressure the rate can be far lower, or the product may fall apart in another way.", "Some of these results are doubtful; see the notes after them."], "notes_on_the_results": {"doubts": ["Its highest saddle lies below the free reactants in electronic energy, where transition-state theory overstates the rate."]}, "run_times": ["search over shapes, conformers and spins, with the learned potential OrbMol-v2, 3 runs (3 to 13 atoms): 13 to 32 s each on 4 vCPUs (Intel Xeon).", "ωB97X-D3(BJ) relaxations and vibrations, and single points in four functionals, in PySCF, 2 runs (10 to 13 atoms): 1,721 to 1,905 s each on 16 vCPUs (AMD EPYC).", "ωB97X-D3(BJ) relaxations and vibrations, and single points in four functionals, in PySCF (3 atoms): 13 s on 4 vCPUs (AMD EPYC).", "search for a reaction's path, with the learned potential OrbMol-v2 (13 atoms): 168 s on 16 vCPUs (AMD EPYC).", "ωB97X-D3(BJ) single points along a path, and a saddle search from its top, in PySCF (13 atoms): 4,837 s on 16 vCPUs (AMD EPYC).", "ωB97X-D3(BJ) relaxation of a complex, its vibrations, and single points in four functionals, in PySCF (13 atoms): 2,254 s on 16 vCPUs (AMD EPYC).", "CCSD(T) in a triple-zeta basis, and MP2 in that and a quadruple-zeta one, in PySCF, 3 runs (10 to 13 atoms): 4,893 to 8,467 s each on 32 vCPUs (AMD EPYC, Intel Xeon).", "CCSD(T) in a triple-zeta basis, and MP2 in that and a quadruple-zeta one, in PySCF (3 atoms): 7 s on 4 vCPUs (AMD EPYC)."]}